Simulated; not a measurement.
{"material": "Fd-3m Bi₂Ir₂O₇(100) on I-42m NiSi₃P₄(100)", "family": "metals on semiconductors and insulators", "design": {"substrate": "NiSi3P4", "film": "Bi2Ir2O7", "fit": 1}, "method": "One abrupt interface between two stoichiometric slabs in vacuum, at 0 K, with the film strained to the substrate. Indices are on the axes of each space group's standard setting. Each crystal was relaxed beforehand in r²SCAN+rVV10 in VASP. The learned potential PET-MAD ranked its faces and endings, and with D3 chose the arrangement, and but for magnetic metals and some other magnets set the film's thinning and inner displacements and each slab's far face, which DFT holds as they are. r²SCAN+rVV10 in our DFT code (PAW, 480 eV, dipole correction) relaxed up to 6 Å on each side of the interface, and the same atoms of each slab alone, for up to three pairs of endings. The values are those of the pair with the highest work of separation less the cost of its two cuts, which is the potential's less what the bare slabs gain in DFT. That pair's bare film is then compared, by its shape, with a table, made once beforehand, of the substrates that this library's calculations relaxed for the same cut of its face. Here the most like of them lies clearly above the lowest in a cell that tiles this one, of those with no more paired anions. So the film is also started from that lowest slab, strained to fit, and relaxed and run in the same way as the search's. It ends 0.08 J/m² lower, so the work of separation, the film's bare levels and the dipole are that film's. Band edges are those of the unstrained bulk crystals in HSE06, plus any spin–orbit shift, lined up by the atoms' potentials in each slab's middle, and followed to the interface along any field there.", "check_against_measurements": {"summary": "The barriers were compared with published measurements on 249 pairs, whatever face was measured and with a pair's two barriers related by its measured gap, and were 0.45 eV off for electrons and 0.53 for holes (root mean square), with the largest misses on wide gaps. Their differences between two substrates under one metal beat predicting none, though for electrons only narrowly without the gaps of over 5 eV, but those between two metals on one substrate didn't: they were 0.44 eV off against 0.38, though 70% of those measured at 0.2 eV or more had the right sign. The works were compared with those of 62 pairs, mostly from liquid drops on ceramics or glass and then raised by 28% (the median by which the solid metals' calculated surface energies exceed their liquids' measured surface tensions), and were 0.76 J/m² too high on average, most of all on nitrides, SiC and diamond, and their differences were worse than predicting none (1.04 against 0.54 J/m²). The dipole is unchecked. Where two metals' barriers were calculated to differ by 0.65 eV or more, the measured difference was typically a third of that, so a ranking of metals is the calculation's, and may not hold in real contacts. The 25 electron barriers that were calculated at 0.6 eV or less, with 1.5 eV or more for holes, were 0.5 eV too low on average. About a fifth of the library was added after this comparison: most of its magnets, ordered alloys and semimetals, every crystal of over 24 atoms, and those with Pr, Nd or a noble gas. Eleven electron barriers with those metals, seven of them Cr's, were then 0.77 eV off, or 0.43 without Cr on BN, which was 2.2 eV too low. Three more were stopped unfinished.", "properties": {"electron barrier": {"bar": "missed, with an error in a change of substrate of 0.63 eV, against a bar of 0.40 and 1.31 for predicting no change", "least_change_taken_as_resolved": "0.65 eV"}, "hole barrier": {"bar": "missed, with an error in a change of substrate of 0.80 eV, against a bar of 0.40 and 1.71 for predicting no change", "least_change_taken_as_resolved": "0.8 eV"}}, "failed": {"a barrier's change between two metals on one substrate": "an error of 0.44 eV, against a bar of 0.40 and 0.38 for predicting no change", "work of separation": "an error in a change of 1.04 J/m², against a bar of 0.45 and 0.54 for predicting no change"}}, "known_limit": "Against measurements of liquid metals on crystals with a gap, this method's works of separation did worse than predicting no change. They are those of ideal, clean faces, and can be many times the measured ones, above all on diamond, SiC and nitrides. Our DFT code often warns that a k-mesh, which is shifted off Γ, lacks the crystal's symmetry. For 107 bulk crystals with that warning, the HSE06 gaps were within 0.1 eV of VASP's. Its effect on the slabs is untested.", "warnings": ["Nothing tests how far the two crystals would react in time, or whether this interface could be grown. Other faces, endings or oxygen contents can give very different values."], "caution": "Some of these results are doubtful; see the notes after them.", "substrate": {"formula": "NiSi3P4", "space_group": "I-42m", "lattice_lengths_A": [5.155, 5.155, 10.338], "face": "(100)", "cells_in_the_ending": 1, "outer_planes_before_relaxing": "P₂, NiSi₃ at 1.3 Å, P₄ at 2.6 Å (the cut goes through a plane of P₄, and leaves it partly filled, with P₂)", "on_the_relaxed_bare_face": "each element's outermost atom lies at a depth of 0.0 Å for P, 1.4 Å for Si and 1.7 Å for Ni", "hse06_gap_eV": 0.9, "r2scan_rvv10_gap_without_spin_orbit_coupling_eV": 0.42, "spin_orbit_coupling_included": false, "bare_ionisation_energy_eV": 5.69, "bare_electron_affinity_eV": 4.79}, "film": {"formula": "Bi2Ir2O7", "space_group": "Fd-3m", "lattice_lengths_A": [10.308, 10.308, 10.308], "face": "(100)", "cells_in_the_ending": 1, "outer_planes_before_relaxing": "BiIr, O at 0.8 Å, O₅ at 1.3 Å, O at 1.7 Å (the cut goes through a plane of Bi₂Ir₂, and leaves it partly filled, with BiIr)", "on_the_relaxed_bare_face": "each element's outermost atom lies at a depth of 0.0 Å for O, 0.6 Å for Bi and 1.0 Å for Ir", "note": "The lattice lengths are the unstrained crystal's, and the bare levels the strained film's.", "bare_work_function_eV": 4.66}, "fit": "2 cells of Bi₂Ir₂O₇(100) on 2 of NiSi₃P₄(100), with [010] along [010], in 106.6 Å² and 254 atoms; the film is strained by +0.3% and +0.0% in the plane and −0.1% along its normal", "values": {"electron_barrier_eV": 0.56, "hole_barrier_eV": 0.35, "work_of_separation_J_per_m2": 1.82, "shortest_distance_across_A": 1.54, "interface_dipole_eV": -0.69}, "standard_errors": {"electron_barrier_eV": 0.2, "hole_barrier_eV": 0.2, "interface_dipole_eV": 0.2}, "definitions": {"electron_barrier_eV": "The substrate's conduction edge less the Fermi level.", "hole_barrier_eV": "The Fermi level less the substrate's valence edge.", "work_of_separation_J_per_m2": "The energy to part the interface into two relaxed slabs, with the film still strained.", "shortest_distance_across_A": "The shortest distance between an atom of the substrate and one of the film.", "interface_dipole_eV": "How far joining raises the film's levels against the substrate's, from where a common vacuum level puts them.", "standard_errors": "Rough allowances for tied endings, a field in a slab, charge in r²SCAN's bands or a semimetal's gap on the k-mesh. They aren't statistical, and leave out the method's own error."}, "search": ["the learned potential PET-MAD, with D3's dispersion, relaxed 48 placings of 2 pairs of endings, and has a work of separation of 1.84 J/m² for this one, against its own bare slabs", "NiSi₃P₄ ends, before relaxing and in one cell of its face, in P₂, NiSi₃ at 1.3 Å, P₄ at 2.6 Å (the cut goes through a plane of P₄, and leaves it partly filled, with P₂)", "Bi₂Ir₂O₇ ends, before relaxing and in one cell of its face, in BiIr, O at 0.8 Å, O₅ at 1.3 Å, O at 1.7 Å (the cut goes through a plane of Bi₂Ir₂, and leaves it partly filled, with BiIr)"], "other_endings": ["with NiSi₃P₄ ending in another arrangement of the same planes, the search's own cells rank 0.87 J/m² behind in the same DFT, and that pair was taken no further"], "bonding": "shortest distance across 1.54 Å (O–P, the film's atom first); contacts within 1.17 times their covalent radii and 0.7 Å of both atoms' shortest: O–P 3.8 per nm² at 1.54–1.64 Å, O–Si 0.9 per nm² at 1.62 Å, Ir–P 1.9 per nm² at 2.25–2.32 Å, Ir–Si 2.8 per nm² at 2.37–2.47 Å, Bi–Ni 0.9 per nm² at 2.67 Å, Ir–Ni 0.9 per nm² at 2.96 Å", "structure": {"cell_A": [[10.31, 0.0, 0.0], [0.0, 10.338, 0.0], [0.0, 0.0, 50.4]], "symbols": "P P Ni Si Si Si P P P P Ni Si Si Si P P P P Ni Si Si Si P P P P Ni Si Si Si P P P P Ni Si Si Si P P P P Ni Si Si Si P P P P Ni Si Si Si P P P P Ni Si Si Si P P P P Ni Si Si Si P P P P Ni Si Si Si P P P P Ni Si Si Si P P P P Ni Si Si Si P P P P Ni Si Si Si P P P P Ni Si Si Si P P P P Ni Si Si Si P P P P Ni Si Si Si P P P P Ni Si Si Si P P P P Ni Si Si Si P P Bi Ir O O O O O O O Bi Bi Ir Ir O O O O O O O Bi Bi Ir Ir O O O O O O O Bi Bi Ir Ir O O O O O O O Bi Bi Ir Ir O O O O O O O Bi Ir Bi Ir O O O O O O O Bi Bi Ir Ir O O O O O O O Bi Bi Ir Ir O O O O O O O Bi Bi Ir Ir O O O O O O O Bi Bi Ir Ir O O O O O O O Bi Ir", "substrate_atoms": 144, "positions_from_the_learned_potential_A": [[0.66, 3.82, 7.0], [4.31, 2.11, 7.02], [9.79, 0.56, 8.52], [4.82, 5.4, 8.38], [2.99, 7.22, 7.96], [2.53, 2.88, 8.18], [3.95, 8.95, 9.29], [1.31, 1.27, 9.32], [3.64, 4.07, 9.78], [1.39, 6.36, 9.51], [2.43, 5.26, 11.07], [2.65, 10.29, 10.61], [10.2, 2.52, 10.66], [0.14, 7.8, 10.71], [1.21, 3.82, 12.03], [3.9, 6.49, 12.01], [1.3, 9.16, 12.07], [3.89, 1.19, 12.06], [0.0, 0.0, 13.32], [0.0, 5.17, 13.32], [2.58, 7.75, 13.32], [2.58, 2.58, 13.32], [3.91, 9.11, 14.56], [1.25, 1.23, 14.56], [3.82, 3.94, 14.65], [1.33, 6.4, 14.65], [2.58, 5.17, 15.9], [2.58, 0.0, 15.9], [5.15, 2.58, 15.9], [0.0, 7.75, 15.9], [1.33, 3.94, 17.14], [3.82, 6.4, 17.14], [1.25, 9.11, 17.23], [3.91, 1.23, 17.23], [0.0, 0.0, 18.47], [5.15, 5.17, 18.47], [2.58, 7.75, 18.47], [2.58, 2.58, 18.47], [3.91, 9.11, 19.72], [1.25, 1.23, 19.72], [3.82, 3.94, 19.81], [1.33, 6.4, 19.81], [2.58, 5.17, 21.05], [2.58, 0.0, 21.05], [0.0, 2.58, 21.05], [0.0, 7.75, 21.05], [1.33, 3.94, 22.3], [3.82, 6.4, 22.3], [1.25, 9.11, 22.38], [3.91, 1.23, 22.38], [0.0, 0.0, 23.63], [0.0, 5.17, 23.63], [2.58, 7.75, 23.63], [2.58, 2.58, 23.63], [3.93, 9.1, 24.87], [1.27, 1.19, 24.88], [3.9, 3.86, 24.98], [1.26, 6.48, 24.9], [2.52, 5.14, 25.92], [2.6, 10.28, 26.28], [10.3, 2.61, 26.14], [10.27, 7.77, 26.28], [1.12, 4.13, 27.23], [3.77, 6.31, 27.18], [1.36, 8.94, 27.65], [3.93, 1.17, 27.65], [10.05, 10.13, 28.46], [1.89, 5.57, 30.04], [2.83, 7.52, 28.86], [2.31, 2.7, 28.34], [0.73, 1.45, 29.45], [3.48, 4.03, 29.76], [5.82, 3.82, 7.0], [9.46, 2.11, 7.02], [4.63, 0.56, 8.52], [9.97, 5.4, 8.38], [8.15, 7.22, 7.96], [7.68, 2.88, 8.18], [9.11, 8.95, 9.29], [6.46, 1.27, 9.32], [8.79, 4.07, 9.78], [6.54, 6.36, 9.51], [7.59, 5.26, 11.07], [7.81, 10.29, 10.61], [5.05, 2.52, 10.66], [5.3, 7.8, 10.71], [6.37, 3.82, 12.03], [9.05, 6.49, 12.01], [6.46, 9.16, 12.07], [9.05, 1.19, 12.06], [5.15, 0.0, 13.32], [5.15, 5.17, 13.32], [7.73, 7.75, 13.32], [7.73, 2.58, 13.32], [9.06, 9.11, 14.56], [6.4, 1.23, 14.56], [8.98, 3.94, 14.65], [6.49, 6.4, 14.65], [7.73, 5.17, 15.9], [7.73, 0.0, 15.9], [10.31, 2.58, 15.9], [5.15, 7.75, 15.9], [6.49, 3.94, 17.14], [8.98, 6.4, 17.14], [6.4, 9.11, 17.23], [9.06, 1.23, 17.23], [5.15, 0.0, 18.47], [10.31, 5.17, 18.47], [7.73, 7.75, 18.47], [7.73, 2.58, 18.47], [9.06, 9.11, 19.72], [6.4, 1.23, 19.72], [8.98, 3.94, 19.81], [6.49, 6.4, 19.81], [7.73, 5.17, 21.05], [7.73, 0.0, 21.05], [5.15, 2.58, 21.05], [5.15, 7.75, 21.05], [6.49, 3.94, 22.3], [8.98, 6.4, 22.3], [6.4, 9.11, 22.38], [9.06, 1.23, 22.38], [5.15, 0.0, 23.63], [5.15, 5.17, 23.63], [7.73, 7.75, 23.63], [7.73, 2.58, 23.63], [9.04, 9.13, 24.87], [6.33, 1.3, 24.87], [8.92, 3.96, 24.95], [6.52, 6.38, 24.97], [7.71, 5.16, 26.26], [7.59, 10.31, 26.16], [5.27, 2.64, 26.41], [5.18, 7.74, 26.21], [6.51, 4.09, 27.75], [8.99, 6.45, 27.45], [6.38, 9.07, 27.64], [8.93, 1.27, 27.38], [4.95, 10.01, 28.99], [4.93, 5.64, 28.99], [8.5, 8.43, 28.35], [7.85, 2.54, 28.92], [6.35, 1.1, 30.02], [10.05, 4.63, 30.57], [3.36, 4.76, 43.4], [9.01, 4.26, 43.13], [7.71, 5.56, 42.76], [4.77, 3.35, 42.8], [8.02, 2.91, 42.35], [2.06, 3.26, 42.31], [4.86, 6.06, 42.31], [5.2, 0.07, 42.35], [2.46, 5.66, 41.66], [6.15, 4.49, 41.32], [3.63, 1.96, 41.33], [1.14, 4.42, 40.95], [3.69, 6.98, 40.95], [10.11, 3.16, 40.18], [7.51, 5.77, 39.95], [4.55, 5.72, 39.71], [5.45, 0.51, 39.67], [7.6, 2.67, 39.67], [2.41, 3.57, 39.71], [4.97, 3.14, 39.26], [8.82, 4.46, 38.55], [6.3, 6.98, 38.48], [3.7, 4.42, 38.44], [6.25, 1.87, 38.45], [2.38, 5.74, 37.63], [10.12, 3.15, 37.18], [2.84, 3.15, 37.17], [7.09, 3.16, 37.18], [4.96, 1.02, 37.18], [4.97, 5.28, 37.18], [7.55, 5.73, 36.72], [6.22, 9.68, 35.86], [3.67, 6.98, 35.89], [6.23, 4.43, 35.91], [3.67, 1.87, 35.92], [4.92, 3.17, 35.12], [7.43, 0.59, 34.2], [4.44, 0.47, 34.78], [5.4, 5.72, 34.63], [2.31, 2.62, 34.73], [7.52, 3.6, 34.66], [10.12, 3.17, 34.24], [3.76, 4.58, 32.96], [6.33, 1.97, 32.97], [8.8, 4.44, 33.43], [6.29, 7.03, 33.41], [7.58, 5.78, 32.67], [5.46, 2.24, 30.59], [8.07, 3.14, 32.14], [2.18, 2.82, 32.13], [4.99, 6.35, 32.09], [4.78, 0.25, 32.22], [2.24, 5.8, 31.64], [3.13, 1.14, 30.97], [9.42, 2.52, 30.67], [8.52, 9.93, 43.4], [3.85, 9.43, 43.13], [2.55, 0.39, 42.76], [9.93, 8.52, 42.8], [2.87, 8.08, 42.35], [7.21, 8.43, 42.31], [10.01, 0.89, 42.31], [0.04, 5.24, 42.35], [7.62, 0.49, 41.66], [0.99, 9.66, 41.32], [8.79, 7.12, 41.33], [6.3, 9.59, 40.95], [8.85, 1.81, 40.95], [4.96, 8.33, 40.18], [2.36, 0.6, 39.95], [9.7, 0.55, 39.71], [0.29, 5.68, 39.67], [2.44, 7.84, 39.67], [7.56, 8.74, 39.71], [10.13, 8.31, 39.26], [3.66, 9.62, 38.55], [1.15, 1.81, 38.48], [8.85, 9.59, 38.44], [1.09, 7.03, 38.45], [7.54, 0.57, 37.63], [4.96, 8.32, 37.18], [7.99, 8.32, 37.17], [1.93, 8.33, 37.18], [10.11, 6.19, 37.18], [10.12, 0.11, 37.18], [2.39, 0.56, 36.72], [1.09, 4.46, 35.81], [8.81, 1.84, 35.85], [1.08, 9.6, 35.91], [8.85, 7.04, 35.9], [10.08, 8.37, 35.07], [2.47, 5.67, 34.26], [9.65, 5.73, 34.66], [0.19, 0.59, 34.7], [7.61, 7.89, 34.59], [2.43, 8.69, 34.68], [5.04, 8.33, 34.23], [8.84, 9.47, 33.11], [1.32, 7.29, 32.95], [3.71, 9.58, 33.45], [1.09, 1.82, 33.43], [2.17, 0.3, 32.75], [9.87, 7.93, 31.62], [3.13, 8.4, 31.95], [7.1, 8.27, 32.09], [10.08, 1.24, 32.13], [10.13, 5.09, 32.1], [7.28, 0.64, 31.2], [8.22, 6.94, 30.75], [4.4, 7.45, 30.47]], "relaxed_positions_A": [[0.66, 3.82, 7.0], [4.31, 2.11, 7.02], [9.79, 0.56, 8.52], [4.82, 5.4, 8.38], [2.99, 7.22, 7.96], [2.53, 2.88, 8.18], [3.95, 8.95, 9.29], [1.31, 1.27, 9.32], [3.64, 4.07, 9.78], [1.39, 6.36, 9.51], [2.43, 5.26, 11.07], [2.65, 10.29, 10.61], [10.2, 2.52, 10.66], [0.14, 7.8, 10.71], [1.21, 3.82, 12.03], [3.9, 6.49, 12.01], [1.3, 9.16, 12.07], [3.89, 1.19, 12.06], [0.0, 0.0, 13.32], [0.0, 5.17, 13.32], [2.58, 7.75, 13.32], [2.58, 2.58, 13.32], [3.91, 9.11, 14.56], [1.25, 1.23, 14.56], [3.82, 3.94, 14.65], [1.33, 6.4, 14.65], [2.58, 5.17, 15.9], [2.58, 0.0, 15.9], [5.15, 2.58, 15.9], [0.0, 7.75, 15.9], [1.33, 3.94, 17.14], [3.82, 6.4, 17.14], [1.25, 9.11, 17.23], [3.91, 1.23, 17.23], [0.0, 0.0, 18.47], [5.15, 5.17, 18.47], [2.58, 7.75, 18.47], [2.58, 2.58, 18.47], [3.91, 9.11, 19.72], [1.25, 1.23, 19.72], [3.82, 3.94, 19.81], [1.33, 6.4, 19.81], [2.58, 5.17, 21.05], [2.58, 0.0, 21.05], [0.0, 2.58, 21.05], [0.0, 7.75, 21.05], [1.33, 3.94, 22.3], [3.82, 6.4, 22.3], [1.25, 9.11, 22.38], [3.91, 1.23, 22.38], [0.0, 0.0, 23.63], [0.0, 5.17, 23.63], [2.58, 7.75, 23.63], [2.58, 2.58, 23.63], [3.94, 9.1, 24.89], [1.28, 1.19, 24.86], [3.87, 3.89, 25.01], [1.31, 6.44, 24.91], [2.56, 5.17, 26.08], [2.62, 10.34, 26.26], [10.33, 2.58, 26.14], [10.32, 7.76, 26.23], [1.17, 4.06, 27.29], [3.94, 6.34, 27.23], [1.41, 8.97, 27.58], [3.9, 1.21, 27.69], [10.12, 10.09, 28.45], [2.57, 6.15, 30.25], [3.13, 7.85, 28.7], [2.28, 2.72, 28.63], [0.67, 1.35, 29.6], [3.55, 4.13, 29.93], [5.82, 3.82, 7.0], [9.46, 2.11, 7.02], [4.63, 0.56, 8.52], [9.97, 5.4, 8.38], [8.15, 7.22, 7.96], [7.68, 2.88, 8.18], [9.11, 8.95, 9.29], [6.46, 1.27, 9.32], [8.79, 4.07, 9.78], [6.54, 6.36, 9.51], [7.59, 5.26, 11.07], [7.81, 10.29, 10.61], [5.05, 2.52, 10.66], [5.3, 7.8, 10.71], [6.37, 3.82, 12.03], [9.05, 6.49, 12.01], [6.46, 9.16, 12.07], [9.05, 1.19, 12.06], [5.15, 0.0, 13.32], [5.15, 5.17, 13.32], [7.73, 7.75, 13.32], [7.73, 2.58, 13.32], [9.06, 9.11, 14.56], [6.4, 1.23, 14.56], [8.98, 3.94, 14.65], [6.49, 6.4, 14.65], [7.73, 5.17, 15.9], [7.73, 0.0, 15.9], [10.31, 2.58, 15.9], [5.15, 7.75, 15.9], [6.49, 3.94, 17.14], [8.98, 6.4, 17.14], [6.4, 9.11, 17.23], [9.06, 1.23, 17.23], [5.15, 0.0, 18.47], [10.31, 5.17, 18.47], [7.73, 7.75, 18.47], [7.73, 2.58, 18.47], [9.06, 9.11, 19.72], [6.4, 1.23, 19.72], [8.98, 3.94, 19.81], [6.49, 6.4, 19.81], [7.73, 5.17, 21.05], [7.73, 0.0, 21.05], [5.15, 2.58, 21.05], [5.15, 7.75, 21.05], [6.49, 3.94, 22.3], [8.98, 6.4, 22.3], [6.4, 9.11, 22.38], [9.06, 1.23, 22.38], [5.15, 0.0, 23.63], [5.15, 5.17, 23.63], [7.73, 7.75, 23.63], [7.73, 2.58, 23.63], [9.06, 9.12, 24.86], [6.34, 1.28, 24.89], [8.96, 3.94, 24.95], [6.57, 6.36, 24.97], [7.76, 5.16, 26.29], [7.66, 10.32, 26.18], [5.24, 2.64, 26.41], [5.27, 7.75, 26.18], [6.53, 4.06, 27.73], [9.04, 6.47, 27.44], [6.48, 9.03, 27.64], [8.98, 1.26, 27.42], [4.91, 9.86, 28.91], [5.08, 5.51, 29.02], [8.61, 8.41, 28.43], [7.87, 2.58, 28.92], [6.44, 0.97, 29.95], [10.65, 3.96, 31.12], [3.16, 4.71, 43.46], [8.8, 4.21, 43.19], [7.5, 5.52, 42.82], [4.56, 3.3, 42.86], [7.81, 2.87, 42.42], [1.85, 3.21, 42.38], [4.65, 6.02, 42.38], [4.99, 0.03, 42.42], [2.25, 5.61, 41.72], [5.94, 4.44, 41.39], [3.42, 1.91, 41.4], [0.93, 4.38, 41.01], [3.48, 6.94, 41.01], [9.9, 3.11, 40.25], [7.3, 5.73, 40.01], [4.34, 5.67, 39.78], [5.24, 0.46, 39.74], [7.39, 2.62, 39.74], [2.2, 3.53, 39.78], [4.76, 3.1, 39.32], [8.61, 4.41, 38.62], [6.09, 6.93, 38.54], [3.49, 4.38, 38.51], [6.04, 1.82, 38.52], [2.18, 5.69, 37.7], [9.91, 3.11, 37.24], [2.63, 3.11, 37.24], [6.88, 3.12, 37.25], [4.75, 0.98, 37.24], [4.76, 5.24, 37.24], [7.34, 5.69, 36.79], [6.06, 9.63, 35.94], [3.48, 6.95, 35.94], [6.03, 4.39, 35.99], [3.46, 1.82, 36.0], [4.72, 3.12, 35.18], [7.08, 0.71, 34.32], [4.22, 0.36, 34.97], [5.17, 5.68, 34.73], [2.16, 2.67, 34.73], [7.31, 3.54, 34.75], [9.86, 3.05, 34.33], [3.4, 4.6, 33.0], [5.96, 2.15, 33.19], [8.6, 4.34, 33.48], [6.06, 6.96, 33.5], [7.34, 5.66, 32.72], [5.54, 1.98, 30.7], [7.86, 2.94, 32.26], [1.39, 3.3, 32.19], [4.76, 6.25, 32.21], [4.8, 0.23, 32.41], [2.05, 6.0, 31.78], [3.26, 0.3, 30.85], [9.23, 2.23, 30.83], [8.31, 9.88, 43.46], [3.64, 9.38, 43.19], [2.34, 0.35, 42.82], [9.72, 8.47, 42.86], [2.66, 8.04, 42.42], [7.0, 8.38, 42.38], [9.8, 0.85, 42.38], [-0.17, 5.2, 42.42], [7.41, 0.44, 41.72], [0.78, 9.61, 41.39], [8.58, 7.08, 41.4], [6.09, 9.55, 41.01], [8.64, 1.77, 41.01], [4.75, 8.28, 40.25], [2.15, 0.56, 40.01], [9.49, 0.5, 39.78], [0.08, 5.63, 39.74], [2.23, 7.79, 39.74], [7.35, 8.7, 39.78], [9.92, 8.27, 39.32], [3.45, 9.58, 38.62], [0.94, 1.77, 38.54], [8.65, 9.55, 38.51], [0.89, 6.99, 38.52], [7.33, 0.53, 37.7], [4.75, 8.28, 37.24], [7.78, 8.28, 37.24], [1.72, 8.28, 37.25], [9.91, 6.15, 37.24], [9.91, 0.07, 37.24], [2.18, 0.52, 36.79], [0.95, 4.39, 35.95], [8.59, 1.79, 35.91], [0.9, 9.56, 35.98], [8.63, 7.0, 35.96], [9.93, 8.28, 35.14], [2.21, 5.66, 34.44], [9.5, 5.74, 34.62], [0.08, 0.51, 34.77], [7.39, 7.82, 34.65], [2.18, 8.67, 34.68], [4.81, 8.25, 34.31], [8.37, 9.62, 32.84], [0.69, 7.16, 33.38], [3.55, 9.59, 33.55], [0.85, 1.8, 33.54], [2.23, 0.55, 32.82], [9.5, 7.94, 31.87], [3.17, 8.66, 31.75], [6.76, 8.11, 31.97], [9.9, 1.01, 32.29], [9.81, 5.05, 32.01], [7.53, 0.33, 30.88], [8.05, 6.71, 30.92], [4.58, 7.41, 30.53]], "largest_force_eV_per_A": 0.064}, "notes_on_the_results": {"warnings": ["Alone, the slab of NiSi₃P₄ carries a field, by which its bare levels were moved 0.24 eV.", "Alone, the slab of NiSi₃P₄ has states deep in its gap, as a face that isn't fully reconstructed does. Its bare levels, the dipole and the work may therefore be far from a real surface's, and so may the line-up where the crystals hardly bond.", "The Fermi level has reached r²SCAN's own valence band, whose carriers hold it back, so the barriers are less sure. The edges are read just behind the relaxed atoms.", "The joined cell has rearranged, moving an atom of Si in NiSi₃P₄ by 3.1 Å and an atom of O in Bi₂Ir₂O₇ by 2.0 Å, and another search could end elsewhere.", "The crystals have begun to react or mix, and the values include that. These atoms have lost at least half of their shortest bonds to their own crystal, and are bonded to the other: 1 Si of NiSi₃P₄ (from P to O), 1 P of NiSi₃P₄ (from Si to O) and 1 O of Bi₂Ir₂O₇ (from Ir to Si).", "Alone, the slab of NiSi₃P₄ has rearranged, moving an atom of Si by 1.3 Å. Its bare levels are that slab's, and the work is measured against it.", "Alone, the slab of Bi₂Ir₂O₇ has rearranged, moving an atom of O by 1.8 Å. Its bare levels are that slab's, and the work is measured against it.", "The joined cell is the search's own, and wasn't started again from the lower bare film, so it may not be the lowest. A lower one would have a higher work, and could have another line-up and dipole.", "The comparison with measurements had each search's own bare slabs and joined cell, so it doesn't test a work that is found this way."]}, "run_times": ["structure search with the learned potential PET-MAD and D3 (254 atoms): 781 s on 16 vCPUs (Intel Xeon).", "r²SCAN+rVV10 potentials and edges of a bulk crystal in our DFT code (8 atoms): 7 s on 16 vCPUs (Intel Xeon).", "HSE06 band edges of a bulk crystal in our DFT code (8 atoms): 8 s on 16 vCPUs (AMD EPYC).", "r²SCAN+rVV10 relaxation of a slab in our DFT code, 5 runs (110 to 254 atoms): 204 to 3,398 s each on 16 vCPUs (Intel Xeon).", "r²SCAN+rVV10 single point of a slab in our DFT code, 2 runs (254 atoms): 472 to 502 s each on 60 vCPUs (AMD EPYC).", "r²SCAN+rVV10 single point of a slab in our DFT code, 3 runs (110 to 144 atoms): 194 to 260 s each on 16 vCPUs (AMD EPYC, Intel Xeon).", "r²SCAN+rVV10 relaxation of the film that starts from the table's slab in our DFT code (110 atoms): 602 s on 16 vCPUs (Intel Xeon).", "r²SCAN+rVV10 single point of the film that starts from the table's slab in our DFT code (110 atoms): 202 s on 16 vCPUs (Intel Xeon).", "HSE06 band edges of NiSi₃P₄, at listed points and over the zone, in our DFT code (8 atoms): 9 s on 16 vCPUs (AMD EPYC)."]}